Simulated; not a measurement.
{"material": "I4/mmm Cs₂HgO₂(001) on P-4m2 AlInAs₂(100) [zincblende (110)]", "family": "junctions of semiconductors and insulators", "design": {"substrate": "AlInAs2", "film": "Cs2HgO2", "fit": 1}, "method": "One abrupt interface between two stoichiometric slabs in vacuum, at 0 K, with the film strained to the substrate. Indices are on the axes of each space group's standard setting. Each crystal was relaxed beforehand in r²SCAN+rVV10 in VASP. The learned potential PET-MAD ranked its faces and endings, and with D3 chose the arrangement, and but for magnetic metals and some other magnets set the film's thinning and inner displacements and each slab's far face, which DFT holds as they are. r²SCAN+rVV10 in our DFT code (PAW, 480 eV, dipole correction) relaxed up to 6 Å on each side of the interface, and the same atoms of each slab alone, for up to three pairs of endings. The values are those of the pair with the highest work of separation less the cost of its two cuts, which is the potential's less what the bare slabs gain in DFT. Band edges are those of the unstrained bulk crystals in HSE06, plus any spin–orbit shift from r²SCAN in VASP, lined up by the atoms' potentials in each slab's middle, and followed to the interface along any field there.", "check_against_measurements": {"summary": "The valence offsets were compared with published measurements on 103 pairs, whatever face was measured, and the conduction offsets on 40, many of them derived from measured gaps. They were 0.91 and 0.93 eV off (root mean square). Half of the valence offsets were within 0.38 eV, but 19 missed by over 1 eV, and the worst by 3.9 eV. Sorted afterwards, those with a face that is said to be made neutral by a partly filled plane, or with a warning of a field, did no better than predicting no change, and those with a gap of over 6 eV were about 1.2 eV off. The work and the dipole are unchecked. About a fifth of the library was added after this comparison: most of its magnets, ordered alloys and semimetals, every crystal of over 24 atoms, and those with Pr, Nd or a noble gas.", "properties": {"valence offset": {"bar": "missed, with a mean error in a change of 0.92 eV, against a bar of 0.35 and 1.76 for predicting no change", "least_change_taken_as_resolved": "0.95 eV"}, "conduction offset": {"bar": "missed, with a mean error in a change of 0.70 eV, against a bar of 0.35 and 1.42 for predicting no change", "least_change_taken_as_resolved": "0.95 eV"}}}, "known_limit": "Our DFT code often warns that a k-mesh, which is shifted off Γ, lacks the crystal's symmetry. For 107 bulk crystals with that warning, the HSE06 gaps were within 0.1 eV of VASP's. Its effect on the slabs is untested.", "warnings": ["Under this face, AlInAs₂'s ordered cell has planes with unlike shares of In and Al, where a random alloy's are alike. So its bare levels and the values belong to this ordering and ending, and needn't be the alloy's.", "AlInAs₂ is a small ordered cell, which stands for a crystal whose mixed atoms are usually disordered. Its gap and band edges may differ from a random one's by a few tenths of an eV.", "Nothing tests how far the two crystals would react in time, or whether this interface could be grown. Other faces, endings or oxygen contents can give very different values."], "substrate": {"formula": "AlInAs2", "space_group": "P-4m2", "lattice_lengths_A": [4.14, 4.14, 5.898], "face": "(100)", "cells_in_the_ending": 1, "outer_planes_before_relaxing": "AlAs, InAs at 2.1 Å", "on_the_relaxed_bare_face": "each element's outermost atom lies at a depth of 0.0 Å for As, 0.8 Å for Al and 2.2 Å for In", "hse06_gap_eV": 1.4, "r2scan_rvv10_gap_without_spin_orbit_coupling_eV": 1.22, "spin_orbit_coupling_included": true, "bare_ionisation_energy_eV": 5.45, "bare_electron_affinity_eV": 4.05}, "film": {"formula": "Cs2HgO2", "space_group": "I4/mmm", "lattice_lengths_A": [4.358, 4.358, 14.579], "face": "(001)", "cells_in_the_ending": 1, "outer_planes_before_relaxing": "Cs, O at 0.4 Å, Hg at 2.4 Å", "on_the_relaxed_bare_face": "each element's outermost atom lies at a depth of 0.0 Å for Cs, 0.6 Å for O and 2.5 Å for Hg", "note": "The lattice lengths are the unstrained crystal's, and the bare levels the strained film's.", "hse06_gap_eV": 3.41, "r2scan_rvv10_gap_without_spin_orbit_coupling_eV": 2.44, "spin_orbit_coupling_included": true, "bare_ionisation_energy_eV": 3.34, "bare_electron_affinity_eV": -0.06}, "fit": "4 cells of Cs₂HgO₂(001) on 3 of AlInAs₂(100), with [1-10] along [001], in 73.3 Å² and 132 atoms; the film is strained by +0.8% and −4.3% in the plane and +1.8% along its normal", "values": {"valence_offset_eV": 0.47, "conduction_offset_eV": 2.48, "work_of_separation_J_per_m2": 0.19, "shortest_distance_across_A": 3.77, "interface_dipole_eV": -1.63, "alignment": "staggered (type II), with the lower conduction edge in AlInAs₂ and the higher valence edge in Cs₂HgO₂"}, "standard_errors": {"valence_offset_eV": 0.15, "conduction_offset_eV": 0.15, "interface_dipole_eV": 0.21, "shortest_distance_across_A": 0.03}, "definitions": {"valence_offset_eV": "The film's valence edge less the substrate's.", "conduction_offset_eV": "The film's conduction edge less the substrate's.", "work_of_separation_J_per_m2": "The energy to part the interface into two relaxed slabs, with the film still strained.", "shortest_distance_across_A": "The shortest distance between an atom of the substrate and one of the film.", "interface_dipole_eV": "How far joining raises the film's levels against the substrate's, from where a common vacuum level puts them.", "standard_errors": "Rough allowances for tied endings, a field in a slab, charge in r²SCAN's bands or a semimetal's gap on the k-mesh. They aren't statistical, and leave out the method's own error."}, "search": ["the learned potential PET-MAD, with D3's dispersion, relaxed 32 placings of 2 pairs of endings, and has a work of separation of 0.30 J/m² for this one", "AlInAs₂ ends, before relaxing and in one cell of its face, in AlAs, InAs at 2.1 Å", "Cs₂HgO₂ ends, before relaxing and in one cell of its face, in Cs, O at 0.4 Å, Hg at 2.4 Å", "AlInAs₂'s indices are on its ordered cell's axes, and its (100) is the (110) face of its parent zincblende"], "other_endings": ["in the same DFT with AlInAs₂ ending in InAs, AlAs at 2.1 Å, which ranks 0.01 J/m² behind: valence offset +0.78 eV, conduction offset +2.79 eV, dipole −1.21 eV and work of separation 0.18 J/m², with a bare ionisation energy of 5.33 eV for AlInAs₂ and Cs–As nearest across (its joined cell's furthest atom, of In, moved 0.65 Å; less sure, for a field in a slab and charge in r²SCAN's own bands)", "another pair of endings ties with the first, in this ranking or in the potential's alone, so its values could have come first"], "bonding": "shortest distance across 3.77 Å (Cs–As, the film's atom first); contacts within 1.17 times their covalent radii and 0.7 Å of both atoms' shortest: Cs–As 5.5 per nm² at 3.77–4.03 Å", "structure": {"cell_A": [[0.0, 5.898, 0.0], [-12.419, 0.0, 0.0], [0.0, 0.0, 60.48]], "symbols": "In As Al As In As Al As In As Al As In As Al As In As Al As In As Al As In As Al As In As Al As In As Al As In As Al As In As Al As In As Al As In As Al As In As Al As In As Al As In As Al As In As Al As In As Al As Cs O Hg O Cs Cs O Hg O Cs Cs O Hg O Cs Cs O Hg O Cs Cs O Hg O Cs Cs O Hg O Cs Cs O Hg O Cs Cs O Hg O Cs Cs O Hg O Cs Cs O Hg O Cs Cs O Hg O Cs Cs O Hg O Cs", "substrate_atoms": 72, "positions_from_the_learned_potential_A": [[-8.28, 5.46, 7.54], [-6.21, 4.08, 6.89], [-6.21, 2.95, 9.07], [-8.28, 1.6, 9.13], [-8.28, 5.88, 11.23], [-6.21, 4.27, 11.19], [-6.21, 2.95, 13.28], [-8.28, 1.6, 13.28], [-8.28, 0.0, 15.35], [-6.21, 4.3, 15.35], [-6.21, 2.95, 17.42], [-8.28, 1.6, 17.42], [-8.28, 0.0, 19.49], [-6.21, 4.3, 19.49], [-6.21, 2.95, 21.56], [-8.28, 1.6, 21.56], [-8.28, 0.0, 23.62], [-6.21, 4.3, 23.62], [-6.21, 2.93, 25.65], [-8.28, 1.58, 25.73], [-8.28, 0.02, 27.86], [-6.21, 4.32, 27.71], [-6.21, 2.56, 29.36], [-8.28, 1.46, 30.11], [-4.14, 5.46, 7.54], [-2.07, 4.08, 6.89], [-2.07, 2.95, 9.07], [-4.14, 1.6, 9.13], [-4.14, 5.88, 11.23], [-2.07, 4.27, 11.19], [-2.07, 2.95, 13.28], [-4.14, 1.6, 13.28], [-4.14, 0.0, 15.35], [-2.07, 4.3, 15.35], [-2.07, 2.95, 17.42], [-4.14, 1.6, 17.42], [-4.14, 0.0, 19.49], [-2.07, 4.3, 19.49], [-2.07, 2.95, 21.56], [-4.14, 1.6, 21.56], [-4.14, 0.0, 23.62], [-2.07, 4.3, 23.62], [-2.07, 2.93, 25.65], [-4.14, 1.58, 25.73], [-4.14, 0.03, 27.87], [-2.07, 4.33, 27.7], [-2.08, 2.57, 29.34], [-4.14, 1.48, 30.12], [-0.0, 5.46, 7.54], [-10.35, 4.08, 6.89], [-10.35, 2.95, 9.07], [-12.42, 1.6, 9.13], [-12.42, 5.88, 11.23], [-10.35, 4.27, 11.19], [-10.35, 2.95, 13.28], [0.0, 1.6, 13.28], [0.0, 0.0, 15.35], [-10.35, 4.3, 15.35], [-10.35, 2.95, 17.42], [0.0, 1.6, 17.42], [0.0, 0.0, 19.49], [-10.35, 4.3, 19.49], [-10.35, 2.95, 21.56], [0.0, 1.6, 21.56], [0.0, 0.0, 23.62], [-10.35, 4.3, 23.62], [-10.35, 2.93, 25.65], [-0.0, 1.58, 25.74], [-12.42, 0.04, 27.88], [-10.35, 4.32, 27.72], [-10.35, 2.56, 29.36], [-0.01, 1.5, 30.13], [-11.88, 5.7, 53.59], [-11.88, 2.75, 52.96], [-11.88, 2.75, 51.0], [-11.88, 2.75, 49.03], [-11.88, 5.7, 48.54], [-11.88, 2.75, 46.06], [-11.89, 5.7, 45.58], [-11.89, 5.7, 43.59], [-11.88, 5.7, 41.61], [-11.88, 2.75, 41.12], [-11.88, 5.7, 38.64], [-11.89, 2.75, 38.19], [-11.89, 2.74, 36.21], [-11.88, 2.73, 34.27], [-11.88, 5.71, 33.52], [-5.67, 5.7, 53.59], [-5.67, 2.75, 52.96], [-5.67, 2.75, 51.0], [-5.68, 2.75, 49.03], [-5.67, 5.7, 48.54], [-5.67, 2.75, 46.06], [-5.68, 5.7, 45.58], [-5.68, 5.7, 43.59], [-5.68, 5.7, 41.61], [-5.67, 2.75, 41.12], [-5.67, 5.7, 38.64], [-5.68, 2.75, 38.16], [-5.67, 2.76, 36.19], [-5.66, 2.76, 34.24], [-5.68, 5.75, 33.42], [-2.56, 2.75, 53.59], [-2.56, 5.7, 52.96], [-2.57, 5.7, 51.0], [-2.57, 5.7, 49.03], [-2.57, 2.75, 48.54], [-2.57, 5.7, 46.06], [-2.57, 2.75, 45.58], [-2.57, 2.75, 43.59], [-2.57, 2.75, 41.61], [-2.57, 5.7, 41.12], [-2.57, 2.75, 38.64], [-2.58, 5.7, 38.19], [-2.58, 5.69, 36.21], [-2.57, 5.69, 34.27], [-2.56, 2.71, 33.53], [-8.77, 2.75, 53.59], [-8.77, 5.7, 52.96], [-8.78, 5.7, 51.0], [-8.78, 5.7, 49.03], [-8.78, 2.75, 48.54], [-8.78, 5.7, 46.06], [-8.78, 2.75, 45.58], [-8.78, 2.75, 43.59], [-8.78, 2.75, 41.61], [-8.78, 5.7, 41.12], [-8.78, 2.75, 38.64], [-8.79, 5.7, 38.21], [-8.78, 5.7, 36.23], [-8.76, 5.7, 34.29], [-8.78, 2.74, 33.62]], "relaxed_positions_A": [[-8.28, 5.46, 7.54], [-6.21, 4.08, 6.89], [-6.21, 2.95, 9.07], [-8.28, 1.6, 9.13], [-8.28, 5.88, 11.23], [-6.21, 4.27, 11.19], [-6.21, 2.95, 13.28], [-8.28, 1.6, 13.28], [-8.28, 0.0, 15.35], [-6.21, 4.3, 15.35], [-6.21, 2.95, 17.42], [-8.28, 1.6, 17.42], [-8.28, 0.0, 19.49], [-6.21, 4.3, 19.49], [-6.21, 2.95, 21.56], [-8.28, 1.6, 21.56], [-8.28, 0.0, 23.62], [-6.21, 4.3, 23.62], [-6.21, 2.94, 25.67], [-8.28, 1.58, 25.73], [-8.28, 0.03, 27.89], [-6.21, 4.32, 27.72], [-6.21, 2.52, 29.35], [-8.28, 1.45, 30.14], [-4.14, 5.46, 7.54], [-2.07, 4.08, 6.89], [-2.07, 2.95, 9.07], [-4.14, 1.6, 9.13], [-4.14, 5.88, 11.23], [-2.07, 4.27, 11.19], [-2.07, 2.95, 13.28], [-4.14, 1.6, 13.28], [-4.14, 0.0, 15.35], [-2.07, 4.3, 15.35], [-2.07, 2.95, 17.42], [-4.14, 1.6, 17.42], [-4.14, 0.0, 19.49], [-2.07, 4.3, 19.49], [-2.07, 2.95, 21.56], [-4.14, 1.6, 21.56], [-4.14, 0.0, 23.62], [-2.07, 4.3, 23.62], [-2.07, 2.94, 25.67], [-4.14, 1.57, 25.73], [-4.14, 0.04, 27.9], [-2.07, 4.33, 27.71], [-2.07, 2.52, 29.32], [-4.14, 1.47, 30.15], [-0.0, 5.46, 7.54], [-10.35, 4.08, 6.89], [-10.35, 2.95, 9.07], [-12.42, 1.6, 9.13], [-12.42, 5.88, 11.23], [-10.35, 4.27, 11.19], [-10.35, 2.95, 13.28], [0.0, 1.6, 13.28], [0.0, 0.0, 15.35], [-10.35, 4.3, 15.35], [-10.35, 2.95, 17.42], [0.0, 1.6, 17.42], [0.0, 0.0, 19.49], [-10.35, 4.3, 19.49], [-10.35, 2.95, 21.56], [0.0, 1.6, 21.56], [0.0, 0.0, 23.62], [-10.35, 4.3, 23.62], [-10.35, 2.94, 25.67], [-0.0, 1.57, 25.74], [-12.42, 0.05, 27.91], [-10.35, 4.32, 27.72], [-10.35, 2.51, 29.35], [-0.01, 1.49, 30.15], [-11.88, 5.7, 53.55], [-11.88, 2.75, 52.92], [-11.88, 2.75, 50.96], [-11.89, 2.75, 48.99], [-11.89, 5.7, 48.51], [-11.88, 2.75, 46.02], [-11.89, 5.69, 45.54], [-11.89, 5.69, 43.55], [-11.89, 5.69, 41.57], [-11.89, 2.75, 41.09], [-11.88, 5.7, 38.6], [-11.89, 2.75, 38.15], [-11.89, 2.74, 36.18], [-11.88, 2.73, 34.22], [-11.87, 5.68, 33.56], [-5.67, 5.7, 53.55], [-5.67, 2.75, 52.92], [-5.68, 2.75, 50.96], [-5.68, 2.75, 48.99], [-5.68, 5.7, 48.51], [-5.68, 2.75, 46.02], [-5.68, 5.69, 45.54], [-5.68, 5.69, 43.55], [-5.68, 5.69, 41.57], [-5.68, 2.75, 41.09], [-5.68, 5.7, 38.6], [-5.68, 2.75, 38.12], [-5.67, 2.75, 36.15], [-5.66, 2.76, 34.19], [-5.68, 5.72, 33.48], [-2.57, 2.75, 53.55], [-2.56, 5.7, 52.92], [-2.57, 5.7, 50.96], [-2.57, 5.69, 48.99], [-2.57, 2.75, 48.51], [-2.57, 5.7, 46.02], [-2.57, 2.74, 45.54], [-2.57, 2.74, 43.55], [-2.57, 2.75, 41.57], [-2.57, 5.7, 41.09], [-2.57, 2.75, 38.6], [-2.58, 5.69, 38.14], [-2.57, 5.69, 36.17], [-2.57, 5.68, 34.22], [-2.55, 2.72, 33.57], [-8.78, 2.75, 53.55], [-8.77, 5.7, 52.92], [-8.78, 5.7, 50.96], [-8.78, 5.69, 48.99], [-8.78, 2.75, 48.51], [-8.78, 5.7, 46.02], [-8.78, 2.74, 45.54], [-8.78, 2.74, 43.55], [-8.78, 2.75, 41.57], [-8.78, 5.7, 41.09], [-8.78, 2.75, 38.6], [-8.78, 5.7, 38.17], [-8.77, 5.7, 36.2], [-8.76, 5.7, 34.25], [-8.78, 2.74, 33.65]], "largest_force_eV_per_A": 0.015}, "run_times": ["structure search with the learned potential PET-MAD and D3 (132 atoms): 167 s on 16 vCPUs (Intel Xeon).", "r²SCAN+rVV10 potentials and edges of a bulk crystal in our DFT code, 2 runs (4 to 5 atoms): 4 to 7 s each on 16 vCPUs (AMD EPYC).", "HSE06 band edges of a bulk crystal in our DFT code, 2 runs (4 to 5 atoms): 7 to 11 s each on 16 vCPUs (AMD EPYC).", "r²SCAN+rVV10 relaxation of a slab in our DFT code, 5 runs (60 to 132 atoms): 50 to 596 s each on 16 vCPUs (AMD EPYC, Intel Xeon).", "r²SCAN+rVV10 single point of a slab in our DFT code, 5 runs (60 to 132 atoms): 53 to 267 s each on 16 vCPUs (AMD EPYC, Intel Xeon)."]}